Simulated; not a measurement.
{"formula": "CaY8", "space_group": "I4/mmm", "property": "magnetic ground state among collinear orders", "method": {"name": "r²SCAN", "program": "dft", "known_error": "On metals with no moment on V to Ni or in an f shell in our tests, it told rightly whether a magnet has a net moment or is an antiferromagnet in 4 of 7, gave moments to 7 of 18 that have no magnetic order, and made weak magnets' moments several times too large. Its competing phases and elements may have used any of our builds. Put on one zero, their energies agreed within 0.13 meV per atom in nine of ten, but about one magnetic run in fifty ended in another state."}, "notes": ["The moments are spins alone, and a site's is that within a sphere whose radius is about 0.4 of its atom's shortest bond.", "A label such as Y1 counts that element's sites, in the structure's order.", "r²SCAN can give a metal moments that are too large, or that the real one lacks, and can choose the wrong order."], "caution": "Some of these results are doubtful; see the notes after them.", "values": {"magnetic_order": "antiferromagnetic", "kind_of_order_is_decided_in_this_method": false, "net_moment_μB_per_formula_unit": 0.0, "site_moments_μB": {"Y1": [0.55, -0.55, 0.0], "Y2": [0.15, -0.15]}, "list_of_orders": [{"order": "parallel spins with other moments on Ca and Y", "energy_meV_per_magnetic_atom": -60}, {"order": "spins opposed in 1/4 of the Y2–Y2 pairs at 3.47 Å, 1/4 of the Y1–Y1 pairs at 3.69 Å, half at 5.22 Å and half at 5.29 Å", "energy_meV_per_magnetic_atom": -21}, {"order": "the ground state's order (spins opposed in all of the Y1–Y1 pairs at 5.22 Å and none at 5.29 Å)", "energy_meV_per_magnetic_atom": -15.0}, {"order": "parallel spins", "energy_meV_per_magnetic_atom": 0}, {"order": "spins opposed in all of the Y2–Y2 pairs at 3.47 Å, all of the Y1–Y1 pairs at 5.22 Å and none at 5.29 Å", "energy_meV_per_magnetic_atom": 56}]}, "structure": {"cell": {"a": 10.976, "c": 5.179}, "sites": [["Ca", "2a", 0, 0, 0], ["Y", "8h", 0.3262, 0.3262, 0], ["Y", "8i", 0.3386, 0, 0]], "relaxed_in": "r²SCAN", "starting_structure": "a guess, made by putting other elements into a known structure and scaling its cell"}, "ground_state": {"method": "r²SCAN", "program": "dft", "energy_above_hull_meV_per_atom": 91}, "notes_on_the_results": {"notes": ["By their coarse meshes of k-points, the list's energies can be several meV off.", "The magnetic order is undecided, since the runs disagree on how the lowest states rank. One of them has a net moment of 0.9 μB per formula unit, and the values are for another. Spins are parallel out to 5.18 Å, and opposed in all of the Y1–Y1 pairs at 5.40 Å and in all at 7.48 Å. The spins form (110) layers 2.4 to 5.4 Å apart, two up and two down.", "This is the lowest state found from 14 collinear starts. The list's distances and energies, per magnetic atom, are from rougher runs with fewer k-points, on the structure relaxed from parallel spins. With the two compared states relaxed and with the full k-points, this state lies 54 meV per magnetic atom below the state that is the list's zero. The list leaves out further states, from −10.4 up. The atoms that count as magnetic here are 1/4 of the Y.", "In its magnetic order, a distortion strains the crystal by up to 2.5%, which is averaged out in the structure that is given."]}}